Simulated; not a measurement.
{"series": "Thermal ALD on CoSi₂(111) with SiHCl3 and then H2", "what_changes": "the metal's precursor", "about": "These values are gathered from the members' own records, and the series may have further members that aren't given here. A pair of members is compared in the methods that have both. The methods disagree on it if two put it in opposite orders, each by more than any stated margin, and it's otherwise too close to tell if one is within that margin. Signs are counted likewise. A percentage is null where the mean size is within the margin. Agreement between methods doesn't show that they're right.", "quantities": [{"quantity": "the lowest temperature at which the film grows, limited or not, in K", "methods_and_checks": ["Our own mean-field simulations of thermal ALD on one face of the film, every 25 °C from 50 to 650 °C, with rate constants from plane-wave DFT: rev-vdW-DF2's structures and vibrations, and each functional's single points. Doses are 10 Pa of the precursor for 2 s and 100 Pa of each co-reactant for 10 s. optB88-vdW is close kin to rev-vdW-DF2, and RPBE has no dispersion, which can give a molecule a false barrier to landing. The model has only the film's own surface and buries free carbon only where a quantity says so, so it can miss the decomposition that ends a real window. It assumes that by-products never return, so that an uphill cycle can run, that a dose of Si or B limits itself, and that just one layer of a compound film can react in a cycle, and mixes freely. It also assumes that H and a co-reactant's own species don't crowd the precursor's, though in DFT's layers they do. Many windows rest on that, so a note gives rev-vdW-DF2's value with shared crowding where it differs. Each cycle has its own list of steps, whose choice can change a carbon-bearing precursor's growth hundreds of times, and decide whether there is any. A full layer can jam, since a step's products need their whole size in it, which can give a false lack of growth. Growth can be very sensitive to those sizes: making one residue 7% smaller cut one cycle's a hundredfold, and giving fragments that differ only in H their own sizes, in place of one, moved some onsets by over 200 K, in several functionals alike. Growth counts as the film's where it's near its composition, the precursor doesn't go on depositing with its residues, and no one foreign solid stays favoured, with over one atom a nm² of its foreign elements on the face, through all the doses (in unlimited growth, the precursor's) of the last cycle, or of most of the last ones where they swing. One usually is after some dose, so a real film may be impure. Growth doesn't count as self-limited where a longer dose of the precursor, or of a co-reactant with Al or Zn, was found to raise the deposit steeply, to several layers. All four functionals put every checked deposition from a halide, a carbonyl or RuO4 too far uphill, by about half of its enthalpy's mean size, so a lack of growth, or etching, may be false even where they agree. This model missed our pass mark against published processes (70% of each outcome right, and temperatures within 50 K, better than guessing their median and 75% in order). So did an earlier version, whose cases guided its changes. It ran at its own doses, on flat faces, and is fitted to no case, but wasn't built blind to any. Growth counted, self-limited or not, at any temperature that the paper tried, unless one foreign solid stayed favoured. The figures are rev-vdW-DF2's. Its new cases are too few for a pass. Of 6 processes that grew the metal, it grew it in 3, but all of those are just old cases with one more dose. In 6 that grew an oxide or a nitride, it grew no metal, but nothing else either. For 7 precursors, its temperatures of decomposition were a mean 219 K from the published ones (42% of the absolute temperature; +162 K with its sign), or 120 K (23%; +40 K) if their carbon can become graphite, against 85 K for guessing their median. Many of the published ones are only upper bounds, and one is disputed. On the old cases, which are no test of the changes, it grew the metal in 19 of the 24 that did (RPBE in 4, and rev-vdW-DF2 in 2 if every adsorbate crowds every other), and wrongly in 3 of the 11 that didn't. It was off by 78 K (16%; +58 K) in 18 lowest reported temperatures of growth, against 47 K for guessing, and by 267 K (50%; +255 K) in 8 of decomposition, or 126 K (24%; +37 K) with graphite, against 86 K. Temperatures outside 50 to 650 °C count as those ends, and without graphite 9 of the 15 precursors didn't decompose below 650 °C. Most of the processes that grew the metal burn the ligands of Ru, Rh or Ir, and none confirms the model's growth from a chloride, or of a silicide or an aluminide. The model also missed our pass mark on published processes for Co, Cu, Ni, Pt, W and four nitrides, with no silicide or aluminide among them. They were listed beforehand, but the model was then changed after runs on closely related cycles, and a few weren't calculated. In rev-vdW-DF2 it grew the metal in 13 of 15 that did (7 if every adsorbate crowds every other, and 4 in RPBE), though two of those were only a Cu precursor's own decomposition. The count stayed at 13 until more of nitrogen's steps were added, which made it 14, but that came after these results had been seen, so the gain is no test. It grew the metal in just 2 of 12 more that had been set aside as poorer tests. It grew a conducting nitride in 2 of 10 that did, and only from 450 °C. Of 28 that gave an oxide, another nitride or nothing, it wrongly grew the conductor in 11 (4 with that crowding), and nothing in 14. With O₂ or O₃ as the only co-reactant, all 12 processes of Co, Cu, Ni and W really gave oxides, but it gave the metal in 7. It was off by a mean 122 K (23% of the absolute temperature; +89 K with its sign) in 11 lowest reported temperatures of growth, most of all on the nitrides, against 79 K for guessing their median. In 11 temperatures of decomposition, many only bounds and none on Cu or Ni, it was off by 264 K (51%; +264 K), or 135 K (26%; +84 K) with graphite, against 66 K. Those figures count as 650 °C the 2 that didn't grow below that, and the 7 that didn't decompose (1 with graphite)."], "members": [{"member": "Co(CH2CHCH2)(CO)3", "note": "None up to 923 K in rev-vdW-DF2, r²SCAN+rVV10, optB88-vdW and RPBE. The cycles already deposit from 523 K in optB88-vdW (solid C), and only the favouring of that solid keeps this from counting. How much of it would form wasn't calculated. Any metal from the precursor by itself grows at this compound face's rates, though it would soon cover the face, so such growth may be false. The precursor's carbon has no sink in the model's main runs, so any that stays shuts the face, and limits the growth by assumption. A lack of deposition by the precursor alone, or a window's upper end, is therefore no sign that it's stable. In the other limit, if its carbon can also become graphite with no barrier, which may be too easy, the precursor alone first goes on depositing at 250 °C in rev-vdW-DF2. Only bare C atoms and chains become graphite, so any other fragments can jam the face, and delay that by over 100 K. Near or below the simulated amounts of Cl*, DFT's layers rebuild the face or react, so their saturation is unsure, and a real face may go on reacting."}, {"member": "Co(CO)3(NO)", "note": "None up to 923 K in rev-vdW-DF2, r²SCAN+rVV10, optB88-vdW and RPBE. How much of it would form wasn't calculated. The precursor's carbon has no sink in the model's main runs, so any that stays shuts the face, and limits the growth by assumption. A lack of deposition by the precursor alone, or a window's upper end, is therefore no sign that it's stable. In the other limit, if its carbon can also become graphite with no barrier, which may be too easy, the precursor alone still stops up to 650 °C in rev-vdW-DF2. Other residues, or fragments that don't reach bare C, can still shut the face, so that is no sign of stability either. Near or below the simulated amounts of O*, DFT's layers rebuild the face or react, so their saturation is unsure, and a real face may go on reacting."}, {"member": "Co(EtCp)2", "note": "None up to 923 K in rev-vdW-DF2, r²SCAN+rVV10, optB88-vdW and RPBE. The cycles already deposit from 623 K in rev-vdW-DF2 (solid C), 648 K in r²SCAN+rVV10 (solid C) and 573 K in optB88-vdW (solid C), and only the favouring of that solid keeps this from counting. How much of it would form wasn't calculated. Any metal from the precursor by itself grows at this compound face's rates, though it would soon cover the face, so such growth may be false. The precursor's carbon has no sink in the model's main runs, so any that stays shuts the face, and limits the growth by assumption. A lack of deposition by the precursor alone, or a window's upper end, is therefore no sign that it's stable. In the other limit, if its carbon can also become graphite with no barrier, which may be too easy, the precursor alone first goes on depositing at 350 °C in rev-vdW-DF2. Only bare C atoms and chains become graphite, so any other fragments can jam the face, and delay that by over 100 K. Growth counts as self-limited at 325 to 450 °C in optB88-vdW, though it's unlimited at a lower temperature. Only thresholds tell the two apart, so it may still rise in step with the dose."}, {"member": "Co(Me-amd)2", "note": "None up to 923 K in rev-vdW-DF2, r²SCAN+rVV10, optB88-vdW and RPBE. Any metal from the precursor by itself grows at this compound face's rates, though it would soon cover the face, so such growth may be false. As the precursor lands, a ligand already lets go of much of its hold on the metal, so its binding includes that, and its first barriers aren't those of the whole molecule. Whether a search finds such a form is partly chance, and can make similar precursors' binding differ by over 2 eV. The precursor's carbon has no sink in the model's main runs, so any that stays shuts the face, and limits the growth by assumption. A lack of deposition by the precursor alone, or a window's upper end, is therefore no sign that it's stable. In the other limit, if its carbon can also become graphite with no barrier, which may be too easy, the precursor alone first goes on depositing at 250 °C in rev-vdW-DF2. Only bare C atoms and chains become graphite, so any other fragments can jam the face, and delay that by over 100 K. Each functional takes free Co(Me-amd)2 at its own lowest spin, with 1 unpaired electron in rev-vdW-DF2, but 3 in r²SCAN+rVV10. On the face they all began from rev-vdW-DF2's spin, so one that favours another may bind it too weakly, by up to several tenths of an eV. Near or below the simulated amounts of Cl*, DFT's layers rebuild the face or react, so their saturation is unsure, and a real face may go on reacting."}, {"member": "Co(acac)2", "note": "None up to 923 K in rev-vdW-DF2, r²SCAN+rVV10, optB88-vdW and RPBE. The cycles already deposit from 573 K in rev-vdW-DF2 (solid SiO2), and only the favouring of that solid keeps this from counting. How much of it would form wasn't calculated. Any metal from the precursor by itself grows at this compound face's rates, though it would soon cover the face, so such growth may be false. The precursor's carbon has no sink in the model's main runs, so any that stays shuts the face, and limits the growth by assumption. A lack of deposition by the precursor alone, or a window's upper end, is therefore no sign that it's stable. In the other limit, if its carbon can also become graphite with no barrier, which may be too easy, the precursor alone still stops up to 650 °C in rev-vdW-DF2. Other residues, or fragments that don't reach bare C, can still shut the face, so that is no sign of stability either. Each functional takes free Co(acac)2 at its own lowest spin, with 1 unpaired electron in rev-vdW-DF2, but 3 in r²SCAN+rVV10. On the face they all began from rev-vdW-DF2's spin, so one that favours another may bind it too weakly, by up to several tenths of an eV. Near or below the simulated amounts of O*, DFT's layers rebuild the face or react, so their saturation is unsure, and a real face may go on reacting."}, {"member": "Co(acac)3", "note": "None up to 923 K in rev-vdW-DF2, optB88-vdW and RPBE. The cycles already deposit from 623 K in r²SCAN+rVV10 (solid SiO2), and only the favouring of that solid keeps this from counting. How much of it would form wasn't calculated. Any metal from the precursor by itself grows at this compound face's rates, though it would soon cover the face, so such growth may be false. The precursor's carbon has no sink in the model's main runs, so any that stays shuts the face, and limits the growth by assumption. A lack of deposition by the precursor alone, or a window's upper end, is therefore no sign that it's stable. In the other limit, if its carbon can also become graphite with no barrier, which may be too easy, the precursor alone still stops up to 650 °C in rev-vdW-DF2. Other residues, or fragments that don't reach bare C, can still shut the face, so that is no sign of stability either. ", "r²SCAN+rVV10": 698.0}, {"member": "Co(iPr-amd)2", "note": "None up to 923 K in rev-vdW-DF2, r²SCAN+rVV10, optB88-vdW and RPBE. How much of it would form wasn't calculated. Any metal from the precursor by itself grows at this compound face's rates, though it would soon cover the face, so such growth may be false. As the precursor lands, a ligand already lets go of much of its hold on the metal, so its binding includes that, and its first barriers aren't those of the whole molecule. Whether a search finds such a form is partly chance, and can make similar precursors' binding differ by over 2 eV. The precursor's carbon has no sink in the model's main runs, so any that stays shuts the face, and limits the growth by assumption. A lack of deposition by the precursor alone, or a window's upper end, is therefore no sign that it's stable. In the other limit, if its carbon can also become graphite with no barrier, which may be too easy, the precursor alone first goes on depositing at 250 °C in rev-vdW-DF2. Only bare C atoms and chains become graphite, so any other fragments can jam the face, and delay that by over 100 K. Each functional takes free Co(iPr-amd)2 at its own lowest spin, with 1 unpaired electron in rev-vdW-DF2, but 3 in r²SCAN+rVV10 and 3 in RPBE. On the face they all began from rev-vdW-DF2's spin, so one that favours another may bind it too weakly, by up to several tenths of an eV. Growth counts as self-limited at 300 to 400 °C in rev-vdW-DF2; 325 to 450 °C in optB88-vdW, though it's unlimited at a lower temperature. Only thresholds tell the two apart, so it may still rise in step with the dose. Near or below the simulated amounts of Cl* and N*, DFT's layers rebuild the face or react, so their saturation is unsure, and a real face may go on reacting."}, {"member": "Co(iPr-dad)2", "note": "None up to 923 K in rev-vdW-DF2, r²SCAN+rVV10, optB88-vdW and RPBE. Any metal from the precursor by itself grows at this compound face's rates, though it would soon cover the face, so such growth may be false. The precursor's carbon has no sink in the model's main runs, so any that stays shuts the face, and limits the growth by assumption. A lack of deposition by the precursor alone, or a window's upper end, is therefore no sign that it's stable. In the other limit, if its carbon can also become graphite with no barrier, which may be too easy, the precursor alone still stops up to 650 °C in rev-vdW-DF2. Other residues, or fragments that don't reach bare C, can still shut the face, so that is no sign of stability either. "}, {"member": "Co(tmeda)Cl2", "note": "None up to 923 K in rev-vdW-DF2, r²SCAN+rVV10, optB88-vdW and RPBE. Any metal from the precursor by itself grows at this compound face's rates, though it would soon cover the face, so such growth may be false. As the precursor lands, a ligand already lets go of much of its hold on the metal, so its binding includes that, and its first barriers aren't those of the whole molecule. Whether a search finds such a form is partly chance, and can make similar precursors' binding differ by over 2 eV. The precursor's carbon has no sink in the model's main runs, so any that stays shuts the face, and limits the growth by assumption. A lack of deposition by the precursor alone, or a window's upper end, is therefore no sign that it's stable. In the other limit, if its carbon can also become graphite with no barrier, which may be too easy, the precursor alone first goes on depositing at 450 °C in rev-vdW-DF2. Only bare C atoms and chains become graphite, so any other fragments can jam the face, and delay that by over 100 K. Near or below the simulated amounts of Cl*, DFT's layers rebuild the face or react, so their saturation is unsure, and a real face may go on reacting."}, {"member": "Co2(CO)8", "note": "None up to 923 K in rev-vdW-DF2, r²SCAN+rVV10, optB88-vdW and RPBE. The cycles already deposit from 523 K in rev-vdW-DF2 (solid SiO2), and only the favouring of that solid keeps this from counting. How much of it would form wasn't calculated. Any metal from the precursor by itself grows at this compound face's rates, though it would soon cover the face, so such growth may be false. The precursor's carbon has no sink in the model's main runs, so any that stays shuts the face, and limits the growth by assumption. A lack of deposition by the precursor alone, or a window's upper end, is therefore no sign that it's stable. In the other limit, if its carbon can also become graphite with no barrier, which may be too easy, the precursor alone first goes on depositing at 275 °C in rev-vdW-DF2. Only bare C atoms and chains become graphite, so any other fragments can jam the face, and delay that by over 100 K."}, {"member": "CoCl2", "note": "None up to 923 K in rev-vdW-DF2, r²SCAN+rVV10, optB88-vdW and RPBE. For this halide the functionals may err downhill. rev-vdW-DF2's enthalpy of 1/2 [CoCl2]2(g) → Co(s) + Cl2(g) at 25 °C is 0.99 eV, 40% under ωB97M-V's 1.66 (which uses the metal's measured sublimation), and optB88-vdW's is near it. So their growth, above all by the precursor alone, may be false or begin too cold. Any metal from the precursor by itself grows at this compound face's rates, though it would soon cover the face, so such growth may be false. In rev-vdW-DF2 CoCl2's dose is over 10,000 times its vapour pressure at 50 to 225 °C, so it would probably just condense there. The model doesn't let it, so any growth there may be false. In rev-vdW-DF2 at 275 to 400 °C a dose converts or removes nearly all of the main solid in the one layer within reach, so with a deeper reach it might go on. Near or below the simulated amounts of Cl*, DFT's layers rebuild the face or react, so their saturation is unsure, and a real face may go on reacting."}, {"member": "CoCp(CO)2", "note": "None up to 923 K in rev-vdW-DF2, r²SCAN+rVV10, optB88-vdW and RPBE. Any metal from the precursor by itself grows at this compound face's rates, though it would soon cover the face, so such growth may be false. The precursor's carbon has no sink in the model's main runs, so any that stays shuts the face, and limits the growth by assumption. A lack of deposition by the precursor alone, or a window's upper end, is therefore no sign that it's stable. In the other limit, if its carbon can also become graphite with no barrier, which may be too easy, the precursor alone first goes on depositing at 375 °C in rev-vdW-DF2. Only bare C atoms and chains become graphite, so any other fragments can jam the face, and delay that by over 100 K. Near or below the simulated amounts of Cl*, DFT's layers rebuild the face or react, so their saturation is unsure, and a real face may go on reacting."}, {"member": "CoH(PF3)4", "note": "None up to 923 K in rev-vdW-DF2, r²SCAN+rVV10 and RPBE. Any metal from the precursor by itself grows at this compound face's rates, though it would soon cover the face, so such growth may be false. Growth counts as self-limited at 425 to 575 °C in optB88-vdW, though it's unlimited at a lower temperature. Only thresholds tell the two apart, so it may still rise in step with the dose.", "optB88-vdW": 573.0}]}, {"quantity": "the lowest temperature at which the precursor by itself goes on depositing its metal, or a carbide, nitride, oxide or phosphide of it, in K", "methods_and_checks": ["Our own mean-field simulations of thermal ALD on one face of the film, every 25 °C from 50 to 650 °C, with rate constants from plane-wave DFT: rev-vdW-DF2's structures and vibrations, and each functional's single points. Doses are 10 Pa of the precursor for 2 s and 100 Pa of each co-reactant for 10 s. optB88-vdW is close kin to rev-vdW-DF2, and RPBE has no dispersion, which can give a molecule a false barrier to landing. The model has only the film's own surface and buries free carbon only where a quantity says so, so it can miss the decomposition that ends a real window. It assumes that by-products never return, so that an uphill cycle can run, that a dose of Si or B limits itself, and that just one layer of a compound film can react in a cycle, and mixes freely. It also assumes that H and a co-reactant's own species don't crowd the precursor's, though in DFT's layers they do. Many windows rest on that, so a note gives rev-vdW-DF2's value with shared crowding where it differs. Each cycle has its own list of steps, whose choice can change a carbon-bearing precursor's growth hundreds of times, and decide whether there is any. A full layer can jam, since a step's products need their whole size in it, which can give a false lack of growth. Growth can be very sensitive to those sizes: making one residue 7% smaller cut one cycle's a hundredfold, and giving fragments that differ only in H their own sizes, in place of one, moved some onsets by over 200 K, in several functionals alike. Growth counts as the film's where it's near its composition, the precursor doesn't go on depositing with its residues, and no one foreign solid stays favoured, with over one atom a nm² of its foreign elements on the face, through all the doses (in unlimited growth, the precursor's) of the last cycle, or of most of the last ones where they swing. One usually is after some dose, so a real film may be impure. Growth doesn't count as self-limited where a longer dose of the precursor, or of a co-reactant with Al or Zn, was found to raise the deposit steeply, to several layers. All four functionals put every checked deposition from a halide, a carbonyl or RuO4 too far uphill, by about half of its enthalpy's mean size, so a lack of growth, or etching, may be false even where they agree. This model missed our pass mark against published processes (70% of each outcome right, and temperatures within 50 K, better than guessing their median and 75% in order). So did an earlier version, whose cases guided its changes. It ran at its own doses, on flat faces, and is fitted to no case, but wasn't built blind to any. Growth counted, self-limited or not, at any temperature that the paper tried, unless one foreign solid stayed favoured. The figures are rev-vdW-DF2's. Its new cases are too few for a pass. Of 6 processes that grew the metal, it grew it in 3, but all of those are just old cases with one more dose. In 6 that grew an oxide or a nitride, it grew no metal, but nothing else either. For 7 precursors, its temperatures of decomposition were a mean 219 K from the published ones (42% of the absolute temperature; +162 K with its sign), or 120 K (23%; +40 K) if their carbon can become graphite, against 85 K for guessing their median. Many of the published ones are only upper bounds, and one is disputed. On the old cases, which are no test of the changes, it grew the metal in 19 of the 24 that did (RPBE in 4, and rev-vdW-DF2 in 2 if every adsorbate crowds every other), and wrongly in 3 of the 11 that didn't. It was off by 78 K (16%; +58 K) in 18 lowest reported temperatures of growth, against 47 K for guessing, and by 267 K (50%; +255 K) in 8 of decomposition, or 126 K (24%; +37 K) with graphite, against 86 K. Temperatures outside 50 to 650 °C count as those ends, and without graphite 9 of the 15 precursors didn't decompose below 650 °C. Most of the processes that grew the metal burn the ligands of Ru, Rh or Ir, and none confirms the model's growth from a chloride, or of a silicide or an aluminide. The model also missed our pass mark on published processes for Co, Cu, Ni, Pt, W and four nitrides, with no silicide or aluminide among them. They were listed beforehand, but the model was then changed after runs on closely related cycles, and a few weren't calculated. In rev-vdW-DF2 it grew the metal in 13 of 15 that did (7 if every adsorbate crowds every other, and 4 in RPBE), though two of those were only a Cu precursor's own decomposition. The count stayed at 13 until more of nitrogen's steps were added, which made it 14, but that came after these results had been seen, so the gain is no test. It grew the metal in just 2 of 12 more that had been set aside as poorer tests. It grew a conducting nitride in 2 of 10 that did, and only from 450 °C. Of 28 that gave an oxide, another nitride or nothing, it wrongly grew the conductor in 11 (4 with that crowding), and nothing in 14. With O₂ or O₃ as the only co-reactant, all 12 processes of Co, Cu, Ni and W really gave oxides, but it gave the metal in 7. It was off by a mean 122 K (23% of the absolute temperature; +89 K with its sign) in 11 lowest reported temperatures of growth, most of all on the nitrides, against 79 K for guessing their median. In 11 temperatures of decomposition, many only bounds and none on Cu or Ni, it was off by 264 K (51%; +264 K), or 135 K (26%; +84 K) with graphite, against 66 K. Those figures count as 650 °C the 2 that didn't grow below that, and the 7 that didn't decompose (1 with graphite)."], "members": [{"member": "Co(CH2CHCH2)(CO)3", "note": "No temperature can be given in RPBE. Any metal from the precursor by itself grows at this compound face's rates, though it would soon cover the face, so such growth may be false. The precursor's carbon has no sink in the model's main runs, so any that stays shuts the face, and limits the growth by assumption. A lack of deposition by the precursor alone, or a window's upper end, is therefore no sign that it's stable. In the other limit, if its carbon can also become graphite with no barrier, which may be too easy, the precursor alone first goes on depositing at 250 °C in rev-vdW-DF2. Only bare C atoms and chains become graphite, so any other fragments can jam the face, and delay that by over 100 K.", "rev-vdW-DF2": 523.0, "r²SCAN+rVV10": 498.0, "optB88-vdW": 573.0}, {"member": "Co(CO)3(NO)", "note": "No temperature can be given in rev-vdW-DF2, r²SCAN+rVV10, optB88-vdW and RPBE. The precursor's carbon has no sink in the model's main runs, so any that stays shuts the face, and limits the growth by assumption. A lack of deposition by the precursor alone, or a window's upper end, is therefore no sign that it's stable. In the other limit, if its carbon can also become graphite with no barrier, which may be too easy, the precursor alone still stops up to 650 °C in rev-vdW-DF2. Other residues, or fragments that don't reach bare C, can still shut the face, so that is no sign of stability either. Near or below the simulated amounts of O*, DFT's layers rebuild the face or react, so their saturation is unsure, and a real face may go on reacting."}, {"member": "Co(EtCp)2", "note": "No temperature can be given in RPBE. With shared crowding, 698 K. Any metal from the precursor by itself grows at this compound face's rates, though it would soon cover the face, so such growth may be false. The precursor's carbon has no sink in the model's main runs, so any that stays shuts the face, and limits the growth by assumption. A lack of deposition by the precursor alone, or a window's upper end, is therefore no sign that it's stable. In the other limit, if its carbon can also become graphite with no barrier, which may be too easy, the precursor alone first goes on depositing at 350 °C in rev-vdW-DF2. Only bare C atoms and chains become graphite, so any other fragments can jam the face, and delay that by over 100 K.", "r²SCAN+rVV10": 873.0, "optB88-vdW": 648.0}, {"member": "Co(Me-amd)2", "note": "With shared crowding, 573 K. Any metal from the precursor by itself grows at this compound face's rates, though it would soon cover the face, so such growth may be false. As the precursor lands, a ligand already lets go of much of its hold on the metal, so its binding includes that, and its first barriers aren't those of the whole molecule. Whether a search finds such a form is partly chance, and can make similar precursors' binding differ by over 2 eV. The precursor's carbon has no sink in the model's main runs, so any that stays shuts the face, and limits the growth by assumption. A lack of deposition by the precursor alone, or a window's upper end, is therefore no sign that it's stable. In the other limit, if its carbon can also become graphite with no barrier, which may be too easy, the precursor alone first goes on depositing at 250 °C in rev-vdW-DF2. Only bare C atoms and chains become graphite, so any other fragments can jam the face, and delay that by over 100 K. Each functional takes free Co(Me-amd)2 at its own lowest spin, with 1 unpaired electron in rev-vdW-DF2, but 3 in r²SCAN+rVV10. On the face they all began from rev-vdW-DF2's spin, so one that favours another may bind it too weakly, by up to several tenths of an eV.", "rev-vdW-DF2": 523.0, "r²SCAN+rVV10": 448.0, "RPBE": 748.0}, {"member": "Co(acac)2", "note": "No temperature can be given in RPBE. With shared crowding, 773 K. Any metal from the precursor by itself grows at this compound face's rates, though it would soon cover the face, so such growth may be false. The precursor's carbon has no sink in the model's main runs, so any that stays shuts the face, and limits the growth by assumption. A lack of deposition by the precursor alone, or a window's upper end, is therefore no sign that it's stable. In the other limit, if its carbon can also become graphite with no barrier, which may be too easy, the precursor alone still stops up to 650 °C in rev-vdW-DF2. Other residues, or fragments that don't reach bare C, can still shut the face, so that is no sign of stability either. Each functional takes free Co(acac)2 at its own lowest spin, with 1 unpaired electron in rev-vdW-DF2, but 3 in r²SCAN+rVV10. On the face they all began from rev-vdW-DF2's spin, so one that favours another may bind it too weakly, by up to several tenths of an eV. Near or below the simulated amounts of O*, DFT's layers rebuild the face or react, so their saturation is unsure, and a real face may go on reacting.", "rev-vdW-DF2": 748.0, "r²SCAN+rVV10": 823.0, "optB88-vdW": 798.0}, {"member": "Co(acac)3", "note": "No temperature can be given in rev-vdW-DF2, r²SCAN+rVV10 and RPBE. Any metal from the precursor by itself grows at this compound face's rates, though it would soon cover the face, so such growth may be false. The precursor's carbon has no sink in the model's main runs, so any that stays shuts the face, and limits the growth by assumption. A lack of deposition by the precursor alone, or a window's upper end, is therefore no sign that it's stable. In the other limit, if its carbon can also become graphite with no barrier, which may be too easy, the precursor alone still stops up to 650 °C in rev-vdW-DF2. Other residues, or fragments that don't reach bare C, can still shut the face, so that is no sign of stability either.", "optB88-vdW": 798.0}, {"member": "Co(iPr-amd)2", "note": "No temperature can be given in RPBE. Any metal from the precursor by itself grows at this compound face's rates, though it would soon cover the face, so such growth may be false. As the precursor lands, a ligand already lets go of much of its hold on the metal, so its binding includes that, and its first barriers aren't those of the whole molecule. Whether a search finds such a form is partly chance, and can make similar precursors' binding differ by over 2 eV. The precursor's carbon has no sink in the model's main runs, so any that stays shuts the face, and limits the growth by assumption. A lack of deposition by the precursor alone, or a window's upper end, is therefore no sign that it's stable. In the other limit, if its carbon can also become graphite with no barrier, which may be too easy, the precursor alone first goes on depositing at 250 °C in rev-vdW-DF2. Only bare C atoms and chains become graphite, so any other fragments can jam the face, and delay that by over 100 K. Each functional takes free Co(iPr-amd)2 at its own lowest spin, with 1 unpaired electron in rev-vdW-DF2, but 3 in r²SCAN+rVV10 and 3 in RPBE. On the face they all began from rev-vdW-DF2's spin, so one that favours another may bind it too weakly, by up to several tenths of an eV. Near or below the simulated amounts of N*, DFT's layers rebuild the face or react, so their saturation is unsure, and a real face may go on reacting.", "rev-vdW-DF2": 523.0}, {"member": "Co(iPr-dad)2", "note": "No temperature can be given in rev-vdW-DF2, r²SCAN+rVV10 and RPBE. Any metal from the precursor by itself grows at this compound face's rates, though it would soon cover the face, so such growth may be false. The precursor's carbon has no sink in the model's main runs, so any that stays shuts the face, and limits the growth by assumption. A lack of deposition by the precursor alone, or a window's upper end, is therefore no sign that it's stable. In the other limit, if its carbon can also become graphite with no barrier, which may be too easy, the precursor alone still stops up to 650 °C in rev-vdW-DF2. Other residues, or fragments that don't reach bare C, can still shut the face, so that is no sign of stability either.", "optB88-vdW": 848.0}, {"member": "Co(tmeda)Cl2", "note": "No temperature can be given in rev-vdW-DF2, optB88-vdW and RPBE. With shared crowding, 773 K. Any metal from the precursor by itself grows at this compound face's rates, though it would soon cover the face, so such growth may be false. As the precursor lands, a ligand already lets go of much of its hold on the metal, so its binding includes that, and its first barriers aren't those of the whole molecule. Whether a search finds such a form is partly chance, and can make similar precursors' binding differ by over 2 eV. The precursor's carbon has no sink in the model's main runs, so any that stays shuts the face, and limits the growth by assumption. A lack of deposition by the precursor alone, or a window's upper end, is therefore no sign that it's stable. In the other limit, if its carbon can also become graphite with no barrier, which may be too easy, the precursor alone first goes on depositing at 450 °C in rev-vdW-DF2. Only bare C atoms and chains become graphite, so any other fragments can jam the face, and delay that by over 100 K. Near or below the simulated amounts of Cl*, DFT's layers rebuild the face or react, so their saturation is unsure, and a real face may go on reacting.", "r²SCAN+rVV10": 748.0}, {"member": "Co2(CO)8", "note": "Any metal from the precursor by itself grows at this compound face's rates, though it would soon cover the face, so such growth may be false. The precursor's carbon has no sink in the model's main runs, so any that stays shuts the face, and limits the growth by assumption. A lack of deposition by the precursor alone, or a window's upper end, is therefore no sign that it's stable. In the other limit, if its carbon can also become graphite with no barrier, which may be too easy, the precursor alone first goes on depositing at 275 °C in rev-vdW-DF2. Only bare C atoms and chains become graphite, so any other fragments can jam the face, and delay that by over 100 K.", "r²SCAN+rVV10": 473.0}, {"member": "CoCl2", "note": "None up to 923 K in r²SCAN+rVV10 and RPBE. For this halide the functionals may err downhill. rev-vdW-DF2's enthalpy of 1/2 [CoCl2]2(g) → Co(s) + Cl2(g) at 25 °C is 0.99 eV, 40% under ωB97M-V's 1.66 (which uses the metal's measured sublimation), and optB88-vdW's is near it. So their growth, above all by the precursor alone, may be false or begin too cold. Any metal from the precursor by itself grows at this compound face's rates, though it would soon cover the face, so such growth may be false. In rev-vdW-DF2 CoCl2's dose is over 10,000 times its vapour pressure at 50 to 225 °C, so it would probably just condense there. The model doesn't let it, so any growth there may be false. Near or below the simulated amounts of Cl*, DFT's layers rebuild the face or react, so their saturation is unsure, and a real face may go on reacting.", "rev-vdW-DF2": 523.0}, {"member": "CoCp(CO)2", "note": "No temperature can be given in RPBE. Any metal from the precursor by itself grows at this compound face's rates, though it would soon cover the face, so such growth may be false. The precursor's carbon has no sink in the model's main runs, so any that stays shuts the face, and limits the growth by assumption. A lack of deposition by the precursor alone, or a window's upper end, is therefore no sign that it's stable. In the other limit, if its carbon can also become graphite with no barrier, which may be too easy, the precursor alone first goes on depositing at 375 °C in rev-vdW-DF2. Only bare C atoms and chains become graphite, so any other fragments can jam the face, and delay that by over 100 K.", "rev-vdW-DF2": 823.0, "r²SCAN+rVV10": 798.0, "optB88-vdW": 848.0}, {"member": "CoH(PF3)4", "note": "None up to 923 K in r²SCAN+rVV10 and RPBE. With shared crowding, none. Any metal from the precursor by itself grows at this compound face's rates, though it would soon cover the face, so such growth may be false.", "rev-vdW-DF2": 873.0}]}, {"quantity": "the lowest temperature at which one dose of the precursor by itself leaves a C atom a nm² in broken ligands, in K", "methods_and_checks": ["Our own mean-field simulations of thermal ALD on one face of the film, every 25 °C from 50 to 650 °C, with rate constants from plane-wave DFT: rev-vdW-DF2's structures and vibrations, and each functional's single points. Doses are 10 Pa of the precursor for 2 s and 100 Pa of each co-reactant for 10 s. optB88-vdW is close kin to rev-vdW-DF2, and RPBE has no dispersion, which can give a molecule a false barrier to landing. The model has only the film's own surface and buries free carbon only where a quantity says so, so it can miss the decomposition that ends a real window. It assumes that by-products never return, so that an uphill cycle can run, that a dose of Si or B limits itself, and that just one layer of a compound film can react in a cycle, and mixes freely. It also assumes that H and a co-reactant's own species don't crowd the precursor's, though in DFT's layers they do. Many windows rest on that, so a note gives rev-vdW-DF2's value with shared crowding where it differs. Each cycle has its own list of steps, whose choice can change a carbon-bearing precursor's growth hundreds of times, and decide whether there is any. A full layer can jam, since a step's products need their whole size in it, which can give a false lack of growth. Growth can be very sensitive to those sizes: making one residue 7% smaller cut one cycle's a hundredfold, and giving fragments that differ only in H their own sizes, in place of one, moved some onsets by over 200 K, in several functionals alike. Growth counts as the film's where it's near its composition, the precursor doesn't go on depositing with its residues, and no one foreign solid stays favoured, with over one atom a nm² of its foreign elements on the face, through all the doses (in unlimited growth, the precursor's) of the last cycle, or of most of the last ones where they swing. One usually is after some dose, so a real film may be impure. Growth doesn't count as self-limited where a longer dose of the precursor, or of a co-reactant with Al or Zn, was found to raise the deposit steeply, to several layers. All four functionals put every checked deposition from a halide, a carbonyl or RuO4 too far uphill, by about half of its enthalpy's mean size, so a lack of growth, or etching, may be false even where they agree. This model missed our pass mark against published processes (70% of each outcome right, and temperatures within 50 K, better than guessing their median and 75% in order). So did an earlier version, whose cases guided its changes. It ran at its own doses, on flat faces, and is fitted to no case, but wasn't built blind to any. Growth counted, self-limited or not, at any temperature that the paper tried, unless one foreign solid stayed favoured. The figures are rev-vdW-DF2's. Its new cases are too few for a pass. Of 6 processes that grew the metal, it grew it in 3, but all of those are just old cases with one more dose. In 6 that grew an oxide or a nitride, it grew no metal, but nothing else either. For 7 precursors, its temperatures of decomposition were a mean 219 K from the published ones (42% of the absolute temperature; +162 K with its sign), or 120 K (23%; +40 K) if their carbon can become graphite, against 85 K for guessing their median. Many of the published ones are only upper bounds, and one is disputed. On the old cases, which are no test of the changes, it grew the metal in 19 of the 24 that did (RPBE in 4, and rev-vdW-DF2 in 2 if every adsorbate crowds every other), and wrongly in 3 of the 11 that didn't. It was off by 78 K (16%; +58 K) in 18 lowest reported temperatures of growth, against 47 K for guessing, and by 267 K (50%; +255 K) in 8 of decomposition, or 126 K (24%; +37 K) with graphite, against 86 K. Temperatures outside 50 to 650 °C count as those ends, and without graphite 9 of the 15 precursors didn't decompose below 650 °C. Most of the processes that grew the metal burn the ligands of Ru, Rh or Ir, and none confirms the model's growth from a chloride, or of a silicide or an aluminide. The model also missed our pass mark on published processes for Co, Cu, Ni, Pt, W and four nitrides, with no silicide or aluminide among them. They were listed beforehand, but the model was then changed after runs on closely related cycles, and a few weren't calculated. In rev-vdW-DF2 it grew the metal in 13 of 15 that did (7 if every adsorbate crowds every other, and 4 in RPBE), though two of those were only a Cu precursor's own decomposition. The count stayed at 13 until more of nitrogen's steps were added, which made it 14, but that came after these results had been seen, so the gain is no test. It grew the metal in just 2 of 12 more that had been set aside as poorer tests. It grew a conducting nitride in 2 of 10 that did, and only from 450 °C. Of 28 that gave an oxide, another nitride or nothing, it wrongly grew the conductor in 11 (4 with that crowding), and nothing in 14. With O₂ or O₃ as the only co-reactant, all 12 processes of Co, Cu, Ni and W really gave oxides, but it gave the metal in 7. It was off by a mean 122 K (23% of the absolute temperature; +89 K with its sign) in 11 lowest reported temperatures of growth, most of all on the nitrides, against 79 K for guessing their median. In 11 temperatures of decomposition, many only bounds and none on Cu or Ni, it was off by 264 K (51%; +264 K), or 135 K (26%; +84 K) with graphite, against 66 K. Those figures count as 650 °C the 2 that didn't grow below that, and the 7 that didn't decompose (1 with graphite)."], "members": [{"member": "Co(CH2CHCH2)(CO)3", "note": "None up to 923 K in RPBE. Perhaps lower in rev-vdW-DF2, r²SCAN+rVV10 and optB88-vdW. Any metal from the precursor by itself grows at this compound face's rates, though it would soon cover the face, so such growth may be false. The precursor's carbon has no sink in the model's main runs, so any that stays shuts the face, and limits the growth by assumption. A lack of deposition by the precursor alone, or a window's upper end, is therefore no sign that it's stable. In the other limit, if its carbon can also become graphite with no barrier, which may be too easy, the precursor alone first goes on depositing at 250 °C in rev-vdW-DF2. Only bare C atoms and chains become graphite, so any other fragments can jam the face, and delay that by over 100 K.", "rev-vdW-DF2": 323.0, "optB88-vdW": 323.0}, {"member": "Co(CO)3(NO)", "note": "None up to 923 K in rev-vdW-DF2, r²SCAN+rVV10, optB88-vdW and RPBE. The precursor's carbon has no sink in the model's main runs, so any that stays shuts the face, and limits the growth by assumption. A lack of deposition by the precursor alone, or a window's upper end, is therefore no sign that it's stable. In the other limit, if its carbon can also become graphite with no barrier, which may be too easy, the precursor alone still stops up to 650 °C in rev-vdW-DF2. Other residues, or fragments that don't reach bare C, can still shut the face, so that is no sign of stability either. Near or below the simulated amounts of O*, DFT's layers rebuild the face or react, so their saturation is unsure, and a real face may go on reacting."}, {"member": "Co(EtCp)2", "note": "None up to 923 K in RPBE. Any metal from the precursor by itself grows at this compound face's rates, though it would soon cover the face, so such growth may be false. The precursor's carbon has no sink in the model's main runs, so any that stays shuts the face, and limits the growth by assumption. A lack of deposition by the precursor alone, or a window's upper end, is therefore no sign that it's stable. In the other limit, if its carbon can also become graphite with no barrier, which may be too easy, the precursor alone first goes on depositing at 350 °C in rev-vdW-DF2. Only bare C atoms and chains become graphite, so any other fragments can jam the face, and delay that by over 100 K.", "rev-vdW-DF2": 398.0, "optB88-vdW": 423.0}, {"member": "Co(Me-amd)2", "note": "Perhaps lower in rev-vdW-DF2, r²SCAN+rVV10, optB88-vdW and RPBE. With shared crowding, 398 K. Any metal from the precursor by itself grows at this compound face's rates, though it would soon cover the face, so such growth may be false. As the precursor lands, a ligand already lets go of much of its hold on the metal, so its binding includes that, and its first barriers aren't those of the whole molecule. Whether a search finds such a form is partly chance, and can make similar precursors' binding differ by over 2 eV. The precursor's carbon has no sink in the model's main runs, so any that stays shuts the face, and limits the growth by assumption. A lack of deposition by the precursor alone, or a window's upper end, is therefore no sign that it's stable. In the other limit, if its carbon can also become graphite with no barrier, which may be too easy, the precursor alone first goes on depositing at 250 °C in rev-vdW-DF2. Only bare C atoms and chains become graphite, so any other fragments can jam the face, and delay that by over 100 K. Each functional takes free Co(Me-amd)2 at its own lowest spin, with 1 unpaired electron in rev-vdW-DF2, but 3 in r²SCAN+rVV10. On the face they all began from rev-vdW-DF2's spin, so one that favours another may bind it too weakly, by up to several tenths of an eV.", "rev-vdW-DF2": 323.0, "optB88-vdW": 323.0, "RPBE": 323.0}, {"member": "Co(acac)2", "note": "None up to 923 K in RPBE. Perhaps lower in rev-vdW-DF2, r²SCAN+rVV10 and optB88-vdW. Any metal from the precursor by itself grows at this compound face's rates, though it would soon cover the face, so such growth may be false. The precursor's carbon has no sink in the model's main runs, so any that stays shuts the face, and limits the growth by assumption. A lack of deposition by the precursor alone, or a window's upper end, is therefore no sign that it's stable. In the other limit, if its carbon can also become graphite with no barrier, which may be too easy, the precursor alone still stops up to 650 °C in rev-vdW-DF2. Other residues, or fragments that don't reach bare C, can still shut the face, so that is no sign of stability either. Each functional takes free Co(acac)2 at its own lowest spin, with 1 unpaired electron in rev-vdW-DF2, but 3 in r²SCAN+rVV10. On the face they all began from rev-vdW-DF2's spin, so one that favours another may bind it too weakly, by up to several tenths of an eV. Near or below the simulated amounts of O*, DFT's layers rebuild the face or react, so their saturation is unsure, and a real face may go on reacting.", "rev-vdW-DF2": 323.0, "optB88-vdW": 323.0}, {"member": "Co(acac)3", "note": "None up to 923 K in RPBE. Perhaps lower in rev-vdW-DF2, r²SCAN+rVV10 and optB88-vdW. Any metal from the precursor by itself grows at this compound face's rates, though it would soon cover the face, so such growth may be false. The precursor's carbon has no sink in the model's main runs, so any that stays shuts the face, and limits the growth by assumption. A lack of deposition by the precursor alone, or a window's upper end, is therefore no sign that it's stable. In the other limit, if its carbon can also become graphite with no barrier, which may be too easy, the precursor alone still stops up to 650 °C in rev-vdW-DF2. Other residues, or fragments that don't reach bare C, can still shut the face, so that is no sign of stability either.", "rev-vdW-DF2": 323.0, "optB88-vdW": 323.0}, {"member": "Co(iPr-amd)2", "note": "None up to 923 K in RPBE. Perhaps lower in rev-vdW-DF2, r²SCAN+rVV10 and optB88-vdW. Any metal from the precursor by itself grows at this compound face's rates, though it would soon cover the face, so such growth may be false. As the precursor lands, a ligand already lets go of much of its hold on the metal, so its binding includes that, and its first barriers aren't those of the whole molecule. Whether a search finds such a form is partly chance, and can make similar precursors' binding differ by over 2 eV. The precursor's carbon has no sink in the model's main runs, so any that stays shuts the face, and limits the growth by assumption. A lack of deposition by the precursor alone, or a window's upper end, is therefore no sign that it's stable. In the other limit, if its carbon can also become graphite with no barrier, which may be too easy, the precursor alone first goes on depositing at 250 °C in rev-vdW-DF2. Only bare C atoms and chains become graphite, so any other fragments can jam the face, and delay that by over 100 K. Each functional takes free Co(iPr-amd)2 at its own lowest spin, with 1 unpaired electron in rev-vdW-DF2, but 3 in r²SCAN+rVV10 and 3 in RPBE. On the face they all began from rev-vdW-DF2's spin, so one that favours another may bind it too weakly, by up to several tenths of an eV. Near or below the simulated amounts of N*, DFT's layers rebuild the face or react, so their saturation is unsure, and a real face may go on reacting.", "rev-vdW-DF2": 323.0, "optB88-vdW": 323.0}, {"member": "Co(iPr-dad)2", "note": "None up to 923 K in RPBE. Perhaps lower in rev-vdW-DF2, r²SCAN+rVV10 and optB88-vdW. Any metal from the precursor by itself grows at this compound face's rates, though it would soon cover the face, so such growth may be false. The precursor's carbon has no sink in the model's main runs, so any that stays shuts the face, and limits the growth by assumption. A lack of deposition by the precursor alone, or a window's upper end, is therefore no sign that it's stable. In the other limit, if its carbon can also become graphite with no barrier, which may be too easy, the precursor alone still stops up to 650 °C in rev-vdW-DF2. Other residues, or fragments that don't reach bare C, can still shut the face, so that is no sign of stability either.", "rev-vdW-DF2": 323.0, "optB88-vdW": 323.0}, {"member": "Co(tmeda)Cl2", "note": "None up to 923 K in r²SCAN+rVV10 and RPBE. With shared crowding, 773 K. Any metal from the precursor by itself grows at this compound face's rates, though it would soon cover the face, so such growth may be false. As the precursor lands, a ligand already lets go of much of its hold on the metal, so its binding includes that, and its first barriers aren't those of the whole molecule. Whether a search finds such a form is partly chance, and can make similar precursors' binding differ by over 2 eV. The precursor's carbon has no sink in the model's main runs, so any that stays shuts the face, and limits the growth by assumption. A lack of deposition by the precursor alone, or a window's upper end, is therefore no sign that it's stable. In the other limit, if its carbon can also become graphite with no barrier, which may be too easy, the precursor alone first goes on depositing at 450 °C in rev-vdW-DF2. Only bare C atoms and chains become graphite, so any other fragments can jam the face, and delay that by over 100 K. Near or below the simulated amounts of Cl*, DFT's layers rebuild the face or react, so their saturation is unsure, and a real face may go on reacting.", "rev-vdW-DF2": 748.0, "optB88-vdW": 823.0}, {"member": "Co2(CO)8", "note": "None up to 923 K in rev-vdW-DF2, r²SCAN+rVV10, optB88-vdW and RPBE. Any metal from the precursor by itself grows at this compound face's rates, though it would soon cover the face, so such growth may be false. The precursor's carbon has no sink in the model's main runs, so any that stays shuts the face, and limits the growth by assumption. A lack of deposition by the precursor alone, or a window's upper end, is therefore no sign that it's stable. In the other limit, if its carbon can also become graphite with no barrier, which may be too easy, the precursor alone first goes on depositing at 275 °C in rev-vdW-DF2. Only bare C atoms and chains become graphite, so any other fragments can jam the face, and delay that by over 100 K."}, {"member": "CoCp(CO)2", "note": "None up to 923 K in RPBE. Perhaps lower in rev-vdW-DF2, r²SCAN+rVV10 and optB88-vdW. Any metal from the precursor by itself grows at this compound face's rates, though it would soon cover the face, so such growth may be false. The precursor's carbon has no sink in the model's main runs, so any that stays shuts the face, and limits the growth by assumption. A lack of deposition by the precursor alone, or a window's upper end, is therefore no sign that it's stable. In the other limit, if its carbon can also become graphite with no barrier, which may be too easy, the precursor alone first goes on depositing at 375 °C in rev-vdW-DF2. Only bare C atoms and chains become graphite, so any other fragments can jam the face, and delay that by over 100 K.", "rev-vdW-DF2": 323.0, "optB88-vdW": 323.0}]}, {"quantity": "the lowest temperature at which the precursor by itself goes on depositing if its carbon can also become graphite with no barrier, in K", "methods_and_checks": ["Our own mean-field simulations of thermal ALD on one face of the film, every 25 °C from 50 to 650 °C, with rate constants from plane-wave DFT: rev-vdW-DF2's structures and vibrations, and each functional's single points. Doses are 10 Pa of the precursor for 2 s and 100 Pa of each co-reactant for 10 s. optB88-vdW is close kin to rev-vdW-DF2, and RPBE has no dispersion, which can give a molecule a false barrier to landing. The model has only the film's own surface and buries free carbon only where a quantity says so, so it can miss the decomposition that ends a real window. It assumes that by-products never return, so that an uphill cycle can run, that a dose of Si or B limits itself, and that just one layer of a compound film can react in a cycle, and mixes freely. It also assumes that H and a co-reactant's own species don't crowd the precursor's, though in DFT's layers they do. Many windows rest on that, so a note gives rev-vdW-DF2's value with shared crowding where it differs. Each cycle has its own list of steps, whose choice can change a carbon-bearing precursor's growth hundreds of times, and decide whether there is any. A full layer can jam, since a step's products need their whole size in it, which can give a false lack of growth. Growth can be very sensitive to those sizes: making one residue 7% smaller cut one cycle's a hundredfold, and giving fragments that differ only in H their own sizes, in place of one, moved some onsets by over 200 K, in several functionals alike. Growth counts as the film's where it's near its composition, the precursor doesn't go on depositing with its residues, and no one foreign solid stays favoured, with over one atom a nm² of its foreign elements on the face, through all the doses (in unlimited growth, the precursor's) of the last cycle, or of most of the last ones where they swing. One usually is after some dose, so a real film may be impure. Growth doesn't count as self-limited where a longer dose of the precursor, or of a co-reactant with Al or Zn, was found to raise the deposit steeply, to several layers. All four functionals put every checked deposition from a halide, a carbonyl or RuO4 too far uphill, by about half of its enthalpy's mean size, so a lack of growth, or etching, may be false even where they agree. This model missed our pass mark against published processes (70% of each outcome right, and temperatures within 50 K, better than guessing their median and 75% in order). So did an earlier version, whose cases guided its changes. It ran at its own doses, on flat faces, and is fitted to no case, but wasn't built blind to any. Growth counted, self-limited or not, at any temperature that the paper tried, unless one foreign solid stayed favoured. The figures are rev-vdW-DF2's. Its new cases are too few for a pass. Of 6 processes that grew the metal, it grew it in 3, but all of those are just old cases with one more dose. In 6 that grew an oxide or a nitride, it grew no metal, but nothing else either. For 7 precursors, its temperatures of decomposition were a mean 219 K from the published ones (42% of the absolute temperature; +162 K with its sign), or 120 K (23%; +40 K) if their carbon can become graphite, against 85 K for guessing their median. Many of the published ones are only upper bounds, and one is disputed. On the old cases, which are no test of the changes, it grew the metal in 19 of the 24 that did (RPBE in 4, and rev-vdW-DF2 in 2 if every adsorbate crowds every other), and wrongly in 3 of the 11 that didn't. It was off by 78 K (16%; +58 K) in 18 lowest reported temperatures of growth, against 47 K for guessing, and by 267 K (50%; +255 K) in 8 of decomposition, or 126 K (24%; +37 K) with graphite, against 86 K. Temperatures outside 50 to 650 °C count as those ends, and without graphite 9 of the 15 precursors didn't decompose below 650 °C. Most of the processes that grew the metal burn the ligands of Ru, Rh or Ir, and none confirms the model's growth from a chloride, or of a silicide or an aluminide. The model also missed our pass mark on published processes for Co, Cu, Ni, Pt, W and four nitrides, with no silicide or aluminide among them. They were listed beforehand, but the model was then changed after runs on closely related cycles, and a few weren't calculated. In rev-vdW-DF2 it grew the metal in 13 of 15 that did (7 if every adsorbate crowds every other, and 4 in RPBE), though two of those were only a Cu precursor's own decomposition. The count stayed at 13 until more of nitrogen's steps were added, which made it 14, but that came after these results had been seen, so the gain is no test. It grew the metal in just 2 of 12 more that had been set aside as poorer tests. It grew a conducting nitride in 2 of 10 that did, and only from 450 °C. Of 28 that gave an oxide, another nitride or nothing, it wrongly grew the conductor in 11 (4 with that crowding), and nothing in 14. With O₂ or O₃ as the only co-reactant, all 12 processes of Co, Cu, Ni and W really gave oxides, but it gave the metal in 7. It was off by a mean 122 K (23% of the absolute temperature; +89 K with its sign) in 11 lowest reported temperatures of growth, most of all on the nitrides, against 79 K for guessing their median. In 11 temperatures of decomposition, many only bounds and none on Cu or Ni, it was off by 264 K (51%; +264 K), or 135 K (26%; +84 K) with graphite, against 66 K. Those figures count as 650 °C the 2 that didn't grow below that, and the 7 that didn't decompose (1 with graphite)."], "members": [{"member": "Co(CH2CHCH2)(CO)3", "note": "No temperature can be given in RPBE. Any metal from the precursor by itself grows at this compound face's rates, though it would soon cover the face, so such growth may be false. The precursor's carbon has no sink in the model's main runs, so any that stays shuts the face, and limits the growth by assumption. A lack of deposition by the precursor alone, or a window's upper end, is therefore no sign that it's stable. In the other limit, if its carbon can also become graphite with no barrier, which may be too easy, the precursor alone first goes on depositing at 250 °C in rev-vdW-DF2. Only bare C atoms and chains become graphite, so any other fragments can jam the face, and delay that by over 100 K.", "rev-vdW-DF2": 523.0, "r²SCAN+rVV10": 498.0, "optB88-vdW": 573.0}, {"member": "Co(CO)3(NO)", "note": "No temperature can be given in rev-vdW-DF2, r²SCAN+rVV10, optB88-vdW and RPBE. The precursor's carbon has no sink in the model's main runs, so any that stays shuts the face, and limits the growth by assumption. A lack of deposition by the precursor alone, or a window's upper end, is therefore no sign that it's stable. In the other limit, if its carbon can also become graphite with no barrier, which may be too easy, the precursor alone still stops up to 650 °C in rev-vdW-DF2. Other residues, or fragments that don't reach bare C, can still shut the face, so that is no sign of stability either. Near or below the simulated amounts of O*, DFT's layers rebuild the face or react, so their saturation is unsure, and a real face may go on reacting."}, {"member": "Co(EtCp)2", "note": "No temperature can be given in RPBE. With shared crowding, none. Any metal from the precursor by itself grows at this compound face's rates, though it would soon cover the face, so such growth may be false. The precursor's carbon has no sink in the model's main runs, so any that stays shuts the face, and limits the growth by assumption. A lack of deposition by the precursor alone, or a window's upper end, is therefore no sign that it's stable. In the other limit, if its carbon can also become graphite with no barrier, which may be too easy, the precursor alone first goes on depositing at 350 °C in rev-vdW-DF2. Only bare C atoms and chains become graphite, so any other fragments can jam the face, and delay that by over 100 K.", "rev-vdW-DF2": 623.0, "r²SCAN+rVV10": 623.0, "optB88-vdW": 573.0}, {"member": "Co(Me-amd)2", "note": "With shared crowding, 573 K. Any metal from the precursor by itself grows at this compound face's rates, though it would soon cover the face, so such growth may be false. As the precursor lands, a ligand already lets go of much of its hold on the metal, so its binding includes that, and its first barriers aren't those of the whole molecule. Whether a search finds such a form is partly chance, and can make similar precursors' binding differ by over 2 eV. The precursor's carbon has no sink in the model's main runs, so any that stays shuts the face, and limits the growth by assumption. A lack of deposition by the precursor alone, or a window's upper end, is therefore no sign that it's stable. In the other limit, if its carbon can also become graphite with no barrier, which may be too easy, the precursor alone first goes on depositing at 250 °C in rev-vdW-DF2. Only bare C atoms and chains become graphite, so any other fragments can jam the face, and delay that by over 100 K. Each functional takes free Co(Me-amd)2 at its own lowest spin, with 1 unpaired electron in rev-vdW-DF2, but 3 in r²SCAN+rVV10. On the face they all began from rev-vdW-DF2's spin, so one that favours another may bind it too weakly, by up to several tenths of an eV.", "rev-vdW-DF2": 523.0, "r²SCAN+rVV10": 448.0, "RPBE": 748.0}, {"member": "Co(acac)2", "note": "No temperature can be given in rev-vdW-DF2, r²SCAN+rVV10, optB88-vdW and RPBE. With shared crowding, 798 K. Any metal from the precursor by itself grows at this compound face's rates, though it would soon cover the face, so such growth may be false. The precursor's carbon has no sink in the model's main runs, so any that stays shuts the face, and limits the growth by assumption. A lack of deposition by the precursor alone, or a window's upper end, is therefore no sign that it's stable. In the other limit, if its carbon can also become graphite with no barrier, which may be too easy, the precursor alone still stops up to 650 °C in rev-vdW-DF2. Other residues, or fragments that don't reach bare C, can still shut the face, so that is no sign of stability either. Each functional takes free Co(acac)2 at its own lowest spin, with 1 unpaired electron in rev-vdW-DF2, but 3 in r²SCAN+rVV10. On the face they all began from rev-vdW-DF2's spin, so one that favours another may bind it too weakly, by up to several tenths of an eV. Near or below the simulated amounts of O*, DFT's layers rebuild the face or react, so their saturation is unsure, and a real face may go on reacting."}, {"member": "Co(acac)3", "note": "No temperature can be given in rev-vdW-DF2, r²SCAN+rVV10, optB88-vdW and RPBE. Any metal from the precursor by itself grows at this compound face's rates, though it would soon cover the face, so such growth may be false. The precursor's carbon has no sink in the model's main runs, so any that stays shuts the face, and limits the growth by assumption. A lack of deposition by the precursor alone, or a window's upper end, is therefore no sign that it's stable. In the other limit, if its carbon can also become graphite with no barrier, which may be too easy, the precursor alone still stops up to 650 °C in rev-vdW-DF2. Other residues, or fragments that don't reach bare C, can still shut the face, so that is no sign of stability either."}, {"member": "Co(iPr-amd)2", "note": "No temperature can be given in RPBE. Any metal from the precursor by itself grows at this compound face's rates, though it would soon cover the face, so such growth may be false. As the precursor lands, a ligand already lets go of much of its hold on the metal, so its binding includes that, and its first barriers aren't those of the whole molecule. Whether a search finds such a form is partly chance, and can make similar precursors' binding differ by over 2 eV. The precursor's carbon has no sink in the model's main runs, so any that stays shuts the face, and limits the growth by assumption. A lack of deposition by the precursor alone, or a window's upper end, is therefore no sign that it's stable. In the other limit, if its carbon can also become graphite with no barrier, which may be too easy, the precursor alone first goes on depositing at 250 °C in rev-vdW-DF2. Only bare C atoms and chains become graphite, so any other fragments can jam the face, and delay that by over 100 K. Each functional takes free Co(iPr-amd)2 at its own lowest spin, with 1 unpaired electron in rev-vdW-DF2, but 3 in r²SCAN+rVV10 and 3 in RPBE. On the face they all began from rev-vdW-DF2's spin, so one that favours another may bind it too weakly, by up to several tenths of an eV. Near or below the simulated amounts of N*, DFT's layers rebuild the face or react, so their saturation is unsure, and a real face may go on reacting.", "rev-vdW-DF2": 523.0}, {"member": "Co(iPr-dad)2", "note": "No temperature can be given in rev-vdW-DF2, r²SCAN+rVV10 and RPBE. Any metal from the precursor by itself grows at this compound face's rates, though it would soon cover the face, so such growth may be false. The precursor's carbon has no sink in the model's main runs, so any that stays shuts the face, and limits the growth by assumption. A lack of deposition by the precursor alone, or a window's upper end, is therefore no sign that it's stable. In the other limit, if its carbon can also become graphite with no barrier, which may be too easy, the precursor alone still stops up to 650 °C in rev-vdW-DF2. Other residues, or fragments that don't reach bare C, can still shut the face, so that is no sign of stability either.", "optB88-vdW": 873.0}, {"member": "Co(tmeda)Cl2", "note": "Any metal from the precursor by itself grows at this compound face's rates, though it would soon cover the face, so such growth may be false. As the precursor lands, a ligand already lets go of much of its hold on the metal, so its binding includes that, and its first barriers aren't those of the whole molecule. Whether a search finds such a form is partly chance, and can make similar precursors' binding differ by over 2 eV. The precursor's carbon has no sink in the model's main runs, so any that stays shuts the face, and limits the growth by assumption. A lack of deposition by the precursor alone, or a window's upper end, is therefore no sign that it's stable. In the other limit, if its carbon can also become graphite with no barrier, which may be too easy, the precursor alone first goes on depositing at 450 °C in rev-vdW-DF2. Only bare C atoms and chains become graphite, so any other fragments can jam the face, and delay that by over 100 K. Near or below the simulated amounts of Cl*, DFT's layers rebuild the face or react, so their saturation is unsure, and a real face may go on reacting.", "r²SCAN+rVV10": 748.0, "optB88-vdW": 773.0, "RPBE": 798.0}, {"member": "Co2(CO)8", "note": "Any metal from the precursor by itself grows at this compound face's rates, though it would soon cover the face, so such growth may be false. The precursor's carbon has no sink in the model's main runs, so any that stays shuts the face, and limits the growth by assumption. A lack of deposition by the precursor alone, or a window's upper end, is therefore no sign that it's stable. In the other limit, if its carbon can also become graphite with no barrier, which may be too easy, the precursor alone first goes on depositing at 275 °C in rev-vdW-DF2. Only bare C atoms and chains become graphite, so any other fragments can jam the face, and delay that by over 100 K.", "r²SCAN+rVV10": 473.0}, {"member": "CoCp(CO)2", "note": "No temperature can be given in RPBE. With shared crowding, 673 K. Any metal from the precursor by itself grows at this compound face's rates, though it would soon cover the face, so such growth may be false. The precursor's carbon has no sink in the model's main runs, so any that stays shuts the face, and limits the growth by assumption. A lack of deposition by the precursor alone, or a window's upper end, is therefore no sign that it's stable. In the other limit, if its carbon can also become graphite with no barrier, which may be too easy, the precursor alone first goes on depositing at 375 °C in rev-vdW-DF2. Only bare C atoms and chains become graphite, so any other fragments can jam the face, and delay that by over 100 K.", "rev-vdW-DF2": 648.0, "r²SCAN+rVV10": 623.0, "optB88-vdW": 623.0}]}, {"quantity": "the width of the film's window of self-limited growth up to 400 °C, in K (25 for each temperature in it)", "methods_and_checks": ["Our own mean-field simulations of thermal ALD on one face of the film, every 25 °C from 50 to 650 °C, with rate constants from plane-wave DFT: rev-vdW-DF2's structures and vibrations, and each functional's single points. Doses are 10 Pa of the precursor for 2 s and 100 Pa of each co-reactant for 10 s. optB88-vdW is close kin to rev-vdW-DF2, and RPBE has no dispersion, which can give a molecule a false barrier to landing. The model has only the film's own surface and buries free carbon only where a quantity says so, so it can miss the decomposition that ends a real window. It assumes that by-products never return, so that an uphill cycle can run, that a dose of Si or B limits itself, and that just one layer of a compound film can react in a cycle, and mixes freely. It also assumes that H and a co-reactant's own species don't crowd the precursor's, though in DFT's layers they do. Many windows rest on that, so a note gives rev-vdW-DF2's value with shared crowding where it differs. Each cycle has its own list of steps, whose choice can change a carbon-bearing precursor's growth hundreds of times, and decide whether there is any. A full layer can jam, since a step's products need their whole size in it, which can give a false lack of growth. Growth can be very sensitive to those sizes: making one residue 7% smaller cut one cycle's a hundredfold, and giving fragments that differ only in H their own sizes, in place of one, moved some onsets by over 200 K, in several functionals alike. Growth counts as the film's where it's near its composition, the precursor doesn't go on depositing with its residues, and no one foreign solid stays favoured, with over one atom a nm² of its foreign elements on the face, through all the doses (in unlimited growth, the precursor's) of the last cycle, or of most of the last ones where they swing. One usually is after some dose, so a real film may be impure. Growth doesn't count as self-limited where a longer dose of the precursor, or of a co-reactant with Al or Zn, was found to raise the deposit steeply, to several layers. All four functionals put every checked deposition from a halide, a carbonyl or RuO4 too far uphill, by about half of its enthalpy's mean size, so a lack of growth, or etching, may be false even where they agree. This model missed our pass mark against published processes (70% of each outcome right, and temperatures within 50 K, better than guessing their median and 75% in order). So did an earlier version, whose cases guided its changes. It ran at its own doses, on flat faces, and is fitted to no case, but wasn't built blind to any. Growth counted, self-limited or not, at any temperature that the paper tried, unless one foreign solid stayed favoured. The figures are rev-vdW-DF2's. Its new cases are too few for a pass. Of 6 processes that grew the metal, it grew it in 3, but all of those are just old cases with one more dose. In 6 that grew an oxide or a nitride, it grew no metal, but nothing else either. For 7 precursors, its temperatures of decomposition were a mean 219 K from the published ones (42% of the absolute temperature; +162 K with its sign), or 120 K (23%; +40 K) if their carbon can become graphite, against 85 K for guessing their median. Many of the published ones are only upper bounds, and one is disputed. On the old cases, which are no test of the changes, it grew the metal in 19 of the 24 that did (RPBE in 4, and rev-vdW-DF2 in 2 if every adsorbate crowds every other), and wrongly in 3 of the 11 that didn't. It was off by 78 K (16%; +58 K) in 18 lowest reported temperatures of growth, against 47 K for guessing, and by 267 K (50%; +255 K) in 8 of decomposition, or 126 K (24%; +37 K) with graphite, against 86 K. Temperatures outside 50 to 650 °C count as those ends, and without graphite 9 of the 15 precursors didn't decompose below 650 °C. Most of the processes that grew the metal burn the ligands of Ru, Rh or Ir, and none confirms the model's growth from a chloride, or of a silicide or an aluminide. The model also missed our pass mark on published processes for Co, Cu, Ni, Pt, W and four nitrides, with no silicide or aluminide among them. They were listed beforehand, but the model was then changed after runs on closely related cycles, and a few weren't calculated. In rev-vdW-DF2 it grew the metal in 13 of 15 that did (7 if every adsorbate crowds every other, and 4 in RPBE), though two of those were only a Cu precursor's own decomposition. The count stayed at 13 until more of nitrogen's steps were added, which made it 14, but that came after these results had been seen, so the gain is no test. It grew the metal in just 2 of 12 more that had been set aside as poorer tests. It grew a conducting nitride in 2 of 10 that did, and only from 450 °C. Of 28 that gave an oxide, another nitride or nothing, it wrongly grew the conductor in 11 (4 with that crowding), and nothing in 14. With O₂ or O₃ as the only co-reactant, all 12 processes of Co, Cu, Ni and W really gave oxides, but it gave the metal in 7. It was off by a mean 122 K (23% of the absolute temperature; +89 K with its sign) in 11 lowest reported temperatures of growth, most of all on the nitrides, against 79 K for guessing their median. In 11 temperatures of decomposition, many only bounds and none on Cu or Ni, it was off by 264 K (51%; +264 K), or 135 K (26%; +84 K) with graphite, against 66 K. Those figures count as 650 °C the 2 that didn't grow below that, and the 7 that didn't decompose (1 with graphite)."], "members": [{"member": "Co(CH2CHCH2)(CO)3", "note": "Any metal from the precursor by itself grows at this compound face's rates, though it would soon cover the face, so such growth may be false. The precursor's carbon has no sink in the model's main runs, so any that stays shuts the face, and limits the growth by assumption. A lack of deposition by the precursor alone, or a window's upper end, is therefore no sign that it's stable. In the other limit, if its carbon can also become graphite with no barrier, which may be too easy, the precursor alone first goes on depositing at 250 °C in rev-vdW-DF2. Only bare C atoms and chains become graphite, so any other fragments can jam the face, and delay that by over 100 K. Near or below the simulated amounts of Cl*, DFT's layers rebuild the face or react, so their saturation is unsure, and a real face may go on reacting.", "rev-vdW-DF2": 0.0, "r²SCAN+rVV10": 0.0, "optB88-vdW": 0.0, "RPBE": 0.0}, {"member": "Co(CO)3(NO)", "note": "The precursor's carbon has no sink in the model's main runs, so any that stays shuts the face, and limits the growth by assumption. A lack of deposition by the precursor alone, or a window's upper end, is therefore no sign that it's stable. In the other limit, if its carbon can also become graphite with no barrier, which may be too easy, the precursor alone still stops up to 650 °C in rev-vdW-DF2. Other residues, or fragments that don't reach bare C, can still shut the face, so that is no sign of stability either. Near or below the simulated amounts of O*, DFT's layers rebuild the face or react, so their saturation is unsure, and a real face may go on reacting.", "rev-vdW-DF2": 0.0, "r²SCAN+rVV10": 0.0, "optB88-vdW": 0.0, "RPBE": 0.0}, {"member": "Co(EtCp)2", "note": "Any metal from the precursor by itself grows at this compound face's rates, though it would soon cover the face, so such growth may be false. The precursor's carbon has no sink in the model's main runs, so any that stays shuts the face, and limits the growth by assumption. A lack of deposition by the precursor alone, or a window's upper end, is therefore no sign that it's stable. In the other limit, if its carbon can also become graphite with no barrier, which may be too easy, the precursor alone first goes on depositing at 350 °C in rev-vdW-DF2. Only bare C atoms and chains become graphite, so any other fragments can jam the face, and delay that by over 100 K. Growth counts as self-limited at 325 to 450 °C in optB88-vdW, though it's unlimited at a lower temperature. Only thresholds tell the two apart, so it may still rise in step with the dose.", "rev-vdW-DF2": 0.0, "r²SCAN+rVV10": 0.0, "optB88-vdW": 0.0, "RPBE": 0.0}, {"member": "Co(Me-amd)2", "note": "Any metal from the precursor by itself grows at this compound face's rates, though it would soon cover the face, so such growth may be false. As the precursor lands, a ligand already lets go of much of its hold on the metal, so its binding includes that, and its first barriers aren't those of the whole molecule. Whether a search finds such a form is partly chance, and can make similar precursors' binding differ by over 2 eV. The precursor's carbon has no sink in the model's main runs, so any that stays shuts the face, and limits the growth by assumption. A lack of deposition by the precursor alone, or a window's upper end, is therefore no sign that it's stable. In the other limit, if its carbon can also become graphite with no barrier, which may be too easy, the precursor alone first goes on depositing at 250 °C in rev-vdW-DF2. Only bare C atoms and chains become graphite, so any other fragments can jam the face, and delay that by over 100 K. Each functional takes free Co(Me-amd)2 at its own lowest spin, with 1 unpaired electron in rev-vdW-DF2, but 3 in r²SCAN+rVV10. On the face they all began from rev-vdW-DF2's spin, so one that favours another may bind it too weakly, by up to several tenths of an eV. Near or below the simulated amounts of Cl*, DFT's layers rebuild the face or react, so their saturation is unsure, and a real face may go on reacting.", "rev-vdW-DF2": 0.0, "r²SCAN+rVV10": 0.0, "optB88-vdW": 0.0, "RPBE": 0.0}, {"member": "Co(acac)2", "note": "Any metal from the precursor by itself grows at this compound face's rates, though it would soon cover the face, so such growth may be false. The precursor's carbon has no sink in the model's main runs, so any that stays shuts the face, and limits the growth by assumption. A lack of deposition by the precursor alone, or a window's upper end, is therefore no sign that it's stable. In the other limit, if its carbon can also become graphite with no barrier, which may be too easy, the precursor alone still stops up to 650 °C in rev-vdW-DF2. Other residues, or fragments that don't reach bare C, can still shut the face, so that is no sign of stability either. Each functional takes free Co(acac)2 at its own lowest spin, with 1 unpaired electron in rev-vdW-DF2, but 3 in r²SCAN+rVV10. On the face they all began from rev-vdW-DF2's spin, so one that favours another may bind it too weakly, by up to several tenths of an eV. Near or below the simulated amounts of O*, DFT's layers rebuild the face or react, so their saturation is unsure, and a real face may go on reacting.", "rev-vdW-DF2": 0.0, "r²SCAN+rVV10": 0.0, "optB88-vdW": 0.0, "RPBE": 0.0}, {"member": "Co(acac)3", "note": "Any metal from the precursor by itself grows at this compound face's rates, though it would soon cover the face, so such growth may be false. The precursor's carbon has no sink in the model's main runs, so any that stays shuts the face, and limits the growth by assumption. A lack of deposition by the precursor alone, or a window's upper end, is therefore no sign that it's stable. In the other limit, if its carbon can also become graphite with no barrier, which may be too easy, the precursor alone still stops up to 650 °C in rev-vdW-DF2. Other residues, or fragments that don't reach bare C, can still shut the face, so that is no sign of stability either. ", "rev-vdW-DF2": 0.0, "r²SCAN+rVV10": 0.0, "optB88-vdW": 0.0, "RPBE": 0.0}, {"member": "Co(iPr-amd)2", "note": "Any metal from the precursor by itself grows at this compound face's rates, though it would soon cover the face, so such growth may be false. As the precursor lands, a ligand already lets go of much of its hold on the metal, so its binding includes that, and its first barriers aren't those of the whole molecule. Whether a search finds such a form is partly chance, and can make similar precursors' binding differ by over 2 eV. The precursor's carbon has no sink in the model's main runs, so any that stays shuts the face, and limits the growth by assumption. A lack of deposition by the precursor alone, or a window's upper end, is therefore no sign that it's stable. In the other limit, if its carbon can also become graphite with no barrier, which may be too easy, the precursor alone first goes on depositing at 250 °C in rev-vdW-DF2. Only bare C atoms and chains become graphite, so any other fragments can jam the face, and delay that by over 100 K. Each functional takes free Co(iPr-amd)2 at its own lowest spin, with 1 unpaired electron in rev-vdW-DF2, but 3 in r²SCAN+rVV10 and 3 in RPBE. On the face they all began from rev-vdW-DF2's spin, so one that favours another may bind it too weakly, by up to several tenths of an eV. Growth counts as self-limited at 300 to 400 °C in rev-vdW-DF2; 325 to 450 °C in optB88-vdW, though it's unlimited at a lower temperature. Only thresholds tell the two apart, so it may still rise in step with the dose. Near or below the simulated amounts of Cl* and N*, DFT's layers rebuild the face or react, so their saturation is unsure, and a real face may go on reacting.", "rev-vdW-DF2": 0.0, "r²SCAN+rVV10": 0.0, "optB88-vdW": 0.0, "RPBE": 0.0}, {"member": "Co(iPr-dad)2", "note": "Any metal from the precursor by itself grows at this compound face's rates, though it would soon cover the face, so such growth may be false. The precursor's carbon has no sink in the model's main runs, so any that stays shuts the face, and limits the growth by assumption. A lack of deposition by the precursor alone, or a window's upper end, is therefore no sign that it's stable. In the other limit, if its carbon can also become graphite with no barrier, which may be too easy, the precursor alone still stops up to 650 °C in rev-vdW-DF2. Other residues, or fragments that don't reach bare C, can still shut the face, so that is no sign of stability either. ", "rev-vdW-DF2": 0.0, "r²SCAN+rVV10": 0.0, "optB88-vdW": 0.0, "RPBE": 0.0}, {"member": "Co(tmeda)Cl2", "note": "Any metal from the precursor by itself grows at this compound face's rates, though it would soon cover the face, so such growth may be false. As the precursor lands, a ligand already lets go of much of its hold on the metal, so its binding includes that, and its first barriers aren't those of the whole molecule. Whether a search finds such a form is partly chance, and can make similar precursors' binding differ by over 2 eV. The precursor's carbon has no sink in the model's main runs, so any that stays shuts the face, and limits the growth by assumption. A lack of deposition by the precursor alone, or a window's upper end, is therefore no sign that it's stable. In the other limit, if its carbon can also become graphite with no barrier, which may be too easy, the precursor alone first goes on depositing at 450 °C in rev-vdW-DF2. Only bare C atoms and chains become graphite, so any other fragments can jam the face, and delay that by over 100 K. Near or below the simulated amounts of Cl*, DFT's layers rebuild the face or react, so their saturation is unsure, and a real face may go on reacting.", "rev-vdW-DF2": 0.0, "r²SCAN+rVV10": 0.0, "optB88-vdW": 0.0, "RPBE": 0.0}, {"member": "Co2(CO)8", "note": "Any metal from the precursor by itself grows at this compound face's rates, though it would soon cover the face, so such growth may be false. The precursor's carbon has no sink in the model's main runs, so any that stays shuts the face, and limits the growth by assumption. A lack of deposition by the precursor alone, or a window's upper end, is therefore no sign that it's stable. In the other limit, if its carbon can also become graphite with no barrier, which may be too easy, the precursor alone first goes on depositing at 275 °C in rev-vdW-DF2. Only bare C atoms and chains become graphite, so any other fragments can jam the face, and delay that by over 100 K.", "rev-vdW-DF2": 0.0, "r²SCAN+rVV10": 0.0, "optB88-vdW": 0.0, "RPBE": 0.0}, {"member": "CoCl2", "note": "For this halide the functionals may err downhill. rev-vdW-DF2's enthalpy of 1/2 [CoCl2]2(g) → Co(s) + Cl2(g) at 25 °C is 0.99 eV, 40% under ωB97M-V's 1.66 (which uses the metal's measured sublimation), and optB88-vdW's is near it. So their growth, above all by the precursor alone, may be false or begin too cold. Any metal from the precursor by itself grows at this compound face's rates, though it would soon cover the face, so such growth may be false. In rev-vdW-DF2 CoCl2's dose is over 10,000 times its vapour pressure at 50 to 225 °C, so it would probably just condense there. The model doesn't let it, so any growth there may be false. In rev-vdW-DF2 at 275 to 400 °C a dose converts or removes nearly all of the main solid in the one layer within reach, so with a deeper reach it might go on. Near or below the simulated amounts of Cl*, DFT's layers rebuild the face or react, so their saturation is unsure, and a real face may go on reacting.", "rev-vdW-DF2": 0.0, "r²SCAN+rVV10": 0.0, "optB88-vdW": 0.0, "RPBE": 0.0}, {"member": "CoCp(CO)2", "note": "Any metal from the precursor by itself grows at this compound face's rates, though it would soon cover the face, so such growth may be false. The precursor's carbon has no sink in the model's main runs, so any that stays shuts the face, and limits the growth by assumption. A lack of deposition by the precursor alone, or a window's upper end, is therefore no sign that it's stable. In the other limit, if its carbon can also become graphite with no barrier, which may be too easy, the precursor alone first goes on depositing at 375 °C in rev-vdW-DF2. Only bare C atoms and chains become graphite, so any other fragments can jam the face, and delay that by over 100 K. Near or below the simulated amounts of Cl*, DFT's layers rebuild the face or react, so their saturation is unsure, and a real face may go on reacting.", "rev-vdW-DF2": 0.0, "r²SCAN+rVV10": 0.0, "optB88-vdW": 0.0, "RPBE": 0.0}, {"member": "CoH(PF3)4", "note": "Any metal from the precursor by itself grows at this compound face's rates, though it would soon cover the face, so such growth may be false. Growth counts as self-limited at 425 to 575 °C in optB88-vdW, though it's unlimited at a lower temperature. Only thresholds tell the two apart, so it may still rise in step with the dose.", "rev-vdW-DF2": 0.0, "r²SCAN+rVV10": 0.0, "optB88-vdW": 0.0, "RPBE": 0.0}], "agreement": {"margin": 25.0, "all methods but RPBE": {"on_each_member's_sign": {"agree": 0, "disagree": 0, "too_close_to_tell": 13}, "on_each_pair's_order": {"agree": 0, "disagree": 0, "too_close_to_tell": 78}}, "all methods": {"on_each_member's_sign": {"agree": 0, "disagree": 0, "too_close_to_tell": 13}, "on_each_pair's_order": {"agree": 0, "disagree": 0, "too_close_to_tell": 78}}, "r²SCAN+rVV10 against rev-vdW-DF2": {"on_each_member's_sign": {"agree": 0, "disagree": 0, "too_close_to_tell": 13}, "on_each_pair's_order": {"agree": 0, "disagree": 0, "too_close_to_tell": 78}, "mean_difference": 0.0, "mean_absolute_difference_as_percent_of_the_mean_size": null, "mean_absolute_difference_in_changes_between_members_as_percent_of_their_mean_size": null}, "optB88-vdW against rev-vdW-DF2": {"on_each_member's_sign": {"agree": 0, "disagree": 0, "too_close_to_tell": 13}, "on_each_pair's_order": {"agree": 0, "disagree": 0, "too_close_to_tell": 78}, "mean_difference": 0.0, "mean_absolute_difference_as_percent_of_the_mean_size": null, "mean_absolute_difference_in_changes_between_members_as_percent_of_their_mean_size": null}, "RPBE against rev-vdW-DF2": {"on_each_member's_sign": {"agree": 0, "disagree": 0, "too_close_to_tell": 13}, "on_each_pair's_order": {"agree": 0, "disagree": 0, "too_close_to_tell": 78}, "mean_difference": 0.0, "mean_absolute_difference_as_percent_of_the_mean_size": null, "mean_absolute_difference_in_changes_between_members_as_percent_of_their_mean_size": null}}}]}